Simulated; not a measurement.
{"property": "nucleation of a metal on a surface: a small cluster, flat against heaped", "metal": "Mo", "atoms": 6, "substrate": "α-cristobalite SiO₂(101) with 4.9 Si–CH₃ per nm²", "series": ["Mo clusters on α-cristobalite SiO₂(101) with 4.9 Si–CH₃ per nm², by the number of atoms", "Clusters of 6 atoms on α-cristobalite SiO₂(101) with 4.9 Si–CH₃ per nm², by the metal", "Clusters of 6 Mo atoms, by the substrate"], "slab": "The slab was cut from the bulk crystal, with two sheets of tetrahedra. Its lowest layers are held at the bulk's places, and their cut bonds are capped with H. Its top was annealed with the learned potential PET-MAD-S 1.6, and r²SCAN+rVV10 then chose among several forms. Its cell has 128 atoms.", "method": "Plane-wave PAW DFT, with a dipole correction, a 2×2 k-mesh and 0.03 eV of Gaussian smearing, from which the energies are extrapolated to none. r²SCAN+rVV10 (cutoff 570 eV) chose the structures. PBEsol (510 eV) and rev-vdW-DF2 (510 eV) relaxed those again wherever they give a value, with no wider search. All are on r²SCAN+rVV10's lattice. HSE06+D3(BJ) (510 eV) gives single points on r²SCAN+rVV10's structures. In the DFT code each final energy had a search for lower electronic states with collinear spins, which doesn't try every magnetic order. There is no spin–orbit, zero-point or thermal term, and no vibrations were calculated. The free atom is in each method's lowest state, which needn't be the real atom's.", "search": "The learned potentials PET-MAD-S v1.6.0 and PET-OMat-S v1.0.0 (with D3) and a third one relaxed 566 random, grown and altered starts, and any that split or came within 4.3 Å of its periodic image was dropped. r²SCAN+rVV10 at 450 eV on a 1×1 k-mesh shifted off Γ began to relax 17 of their low structures, and went on with 10, of which 3 had the full settings. A potential also chose some of the relaxations' steps, but every structure here ends on DFT's own forces (at most 0.06 eV/Å, or 0.08 in the other relaxed methods).", "definitions": "A cluster is heaped if an atom sits on top of others, or stands over 1.2 Å above one and clearly further from the slab, so an upright one counts. Any other is called flat, and can be tilted, puckered or even three-dimensional. Either may be a saddle. One under which a bond of the slab has parted counts apart, as reacted. Reactions, alloying and defects weren't searched for. But for their difference, the energies are of the lower of flat and heaped, and a positive binding is a gain.", "known_errors": "This method missed our own marks against measurements. In r²SCAN+rVV10, dimers' binding on metals had a median error of 47% (0.09 eV; always guessing the measured median gives 34%), too strong in 6 of 14, with the right sign in 10 of 11 changes over 0.1 eV. Lone atoms' binding, nearly all on metals, had a median error of 26% (0.53 eV; always guessing the measured median gives 15%), too strong in 21 of 26, with the right sign in 48 of 62 changes over 0.1 eV. Whether the flat cluster of six is the lower gave the observed wetting in 50 of 59 pairs, and wrongly said 'wets' in 9 and 'does not wet' in 0, while guessing that metals alone are wetted gets 50. No nitride, silica or passivated face was among these. A search of twice the effort from another seed, on 25 random pairs of this sort, ended over 0.1 eV lower for 8 of 129 structures and as much higher for 1 (by at most 1.2 eV, or 11% of that one's binding against free atoms). It found 6 forms that the first hadn't, and missed 3. With a denser mesh (and a metal one layer thicker) or a wider sheet, the binding per atom of 12 clusters of four against free atoms moved by at most 0.09 eV (2%). Heaped less flat moved by at most 0.11 eV (10% of its mean size), but for one case whose new search missed the lowest heap, by 2.0 eV.", "doubts": ["Some of these results are doubtful; see the notes after them."], "energies_eV": {"binding per atom, against lone adatoms": {"r²SCAN+rVV10": 2.55, "PBEsol": 3.89, "rev-vdW-DF2": 3.5, "HSE06+D3(BJ)": 2.23}, "binding of the last atom, against a lone adatom": {"r²SCAN+rVV10": 3.87, "PBEsol": 5.27, "rev-vdW-DF2": 4.8}, "energy per atom over the bulk metal": {"r²SCAN+rVV10": 3.19, "PBEsol": 3.11, "rev-vdW-DF2": 3.03}, "binding per atom, against free atoms": {"r²SCAN+rVV10": 2.8, "PBEsol": 4.01, "rev-vdW-DF2": 3.73, "HSE06+D3(BJ)": 2.61}, "binding against two clusters, of 4 and 2 atoms": {"r²SCAN+rVV10": 4.84, "PBEsol": 5.6, "rev-vdW-DF2": 4.88, "HSE06+D3(BJ)": 4.42}, "binding against two clusters, of 3 and 3 atoms": {"r²SCAN+rVV10": 6.52, "PBEsol": 7.63, "rev-vdW-DF2": 6.93}}, "agreement_on_the_sign": {"binding per atom, against lone adatoms": "all 4 methods agree"}, "forms_not_found": {"flat": "Of the flat structures that r²SCAN+rVV10 followed, 6 became heaped."}, "reacted_over_the_lowest_intact_in_r²SCAN+rVV10_eV": -0.85, "structures_in_r²SCAN+rVV10": {"surface_cell_ang": [[12.86, 0.0], [-2.05, 12.69]], "heaped": {"shape": "three-dimensional", "raised_atoms": 3, "distances_between_neighbours_ang": [2.18, 2.28, 2.29, 2.33, 2.33, 2.45, 2.47, 2.69, 2.71, 2.72, 2.75, 2.78], "each_atom's_nearest_in_the_slab_ang": ["H 3.61", "H 3.27", "H 2.21, H 2.29, C 2.67", "H 2.17, H 2.29, C 2.51, O 2.87", "H 2.19, H 2.28, C 2.60", "H 4.82"], "heights_over_the_clean_slab's_highest_atom_but_H_ang": [2.94, 2.99, 1.59, 1.14, 1.55, 4.02], "largest_move_of_a_slab_atom_but_H_ang": 0.1, "bader_charge_e": 0.21, "atoms'_Hirshfeld_moments_muB": [0.0, 0.0, 0.0, 0.0, 0.0, 0.0], "moment_of_the_cell_muB": 0.0, "highest_filled_and_lowest_empty_level_on_the_mesh_from_the_vacuum_eV": [-3.25, -2.37], "binding_within_the_cluster_lifted_off_and_frozen_eV": 15.19, "binding_of_that_frozen_cluster_to_the_slab_eV": 1.59, "distance_to_its_periodic_image_ang": 9.8, "atoms_from_its_middle_ang": ["Mo 0.61 -1.51 0.57", "Mo -1.62 0.15 0.61", "Mo -0.17 1.59 -0.78", "Mo -0.78 -1.00 -1.23", "Mo 1.57 0.27 -0.82", "Mo 0.39 0.50 1.65"], "nearest_slab_atoms_ang": ["H -2.70 -1.90 -1.69", "H 2.24 0.79 -2.83", "H -1.39 2.50 -2.37", "H 3.02 -0.77 -2.25", "H -1.33 -3.07 -2.04", "H 0.34 3.15 -2.38", "C -2.28 -2.62 -2.43", "C 3.14 0.13 -2.88", "C -0.66 3.20 -2.84", "O -0.79 -0.98 -4.10", "H 4.04 0.68 -2.59", "H 2.44 3.04 -2.21", "Si -2.09 -1.94 -4.14", "H -1.05 4.21 -2.71"]}, "reacted": {"shape": "three-dimensional", "distances_between_neighbours_ang": [2.23, 2.26, 2.29, 2.36, 2.37, 2.43, 2.57, 2.7, 2.72, 2.77, 2.8, 2.8], "each_atom's_nearest_in_the_slab_ang": ["H 2.26, O 2.54, O 2.68, Si 2.88", "C 2.15", "O 2.24", "H 3.95", "H 2.18, H 2.41, C 2.68", "H 2.74"], "heights_over_the_clean_slab's_highest_atom_but_H_ang": [0.01, 1.09, 0.25, 2.82, 1.09, 2.32], "slab_bonds_parted": {"C–Si": 1}, "largest_move_of_a_slab_atom_but_H_ang": 1.93, "bader_charge_e": 1.12, "atoms'_Hirshfeld_moments_muB": [0.0, 0.0, 0.0, 0.0, 0.0, 0.0], "moment_of_the_cell_muB": 0.0, "highest_filled_and_lowest_empty_level_on_the_mesh_from_the_vacuum_eV": [-3.49, -2.35], "distance_to_its_periodic_image_ang": 9.5, "atoms_from_its_middle_ang": ["Mo -1.22 0.39 -1.25", "Mo 0.06 -1.82 -0.17", "Mo 1.49 -0.29 -1.02", "Mo 0.74 0.14 1.56", "Mo 0.34 1.68 -0.17", "Mo -1.42 -0.11 1.06"], "nearest_slab_atoms_ang": ["C 0.39 -3.94 -0.27", "H 2.00 2.74 -1.14", "O 1.66 -1.04 -3.11", "H -3.42 0.25 -0.78", "H 0.46 3.68 -1.52", "O -1.12 -0.79 -3.50", "Si 0.09 -1.72 -2.73", "H 1.00 -4.14 0.63", "H -0.60 -4.39 -0.10", "O -2.24 2.16 -2.98", "C 1.49 3.46 -1.82", "H 4.17 -0.93 -1.37", "H 0.85 -4.43 -1.12", "H 4.13 0.83 -1.68", "C -4.16 0.88 -1.34", "Si -3.69 1.40 -3.04", "O 2.43 1.42 -3.62", "Si 2.38 -0.10 -4.20", "C 4.74 -0.07 -1.75"]}}, "states_in_HSE06+D3(BJ)": {"heaped": {"moment_of_the_cell_muB": 0.0, "highest_filled_and_lowest_empty_level_on_the_mesh_from_the_vacuum_eV": [-3.44, -2.1]}, "clean slab": {"band_edges_from_the_vacuum_on_a_2x2_mesh_through_Gamma_eV": [-8.12, -0.72]}}, "lone_adatom": {"binding_against_the_free_atom_eV": {"r²SCAN+rVV10": 0.24, "PBEsol": 0.12, "rev-vdW-DF2": 0.23, "HSE06+D3(BJ)": 0.38}, "in_r²SCAN+rVV10": {"each_atom's_nearest_in_the_slab_ang": ["H 2.89, H 2.95, O 3.03, H 3.07, H 3.27"], "heights_over_the_clean_slab's_highest_atom_but_H_ang": [1.1], "largest_move_of_a_slab_atom_but_H_ang": 0.1, "bader_charge_e": 0.09, "atoms'_Hirshfeld_moments_muB": [5.6], "moment_of_the_cell_muB": 6.0, "highest_filled_and_lowest_empty_level_on_the_mesh_from_the_vacuum_eV": [-4.26, -1.3]}}, "free_atom's_unpaired_electrons": {"r²SCAN+rVV10": 6.0, "PBEsol": 6.0, "rev-vdW-DF2": 6.0, "HSE06+D3(BJ)": 6.0}, "bulk_metal_cohesive_energy_eV": {"r²SCAN+rVV10": 5.99, "PBEsol": 7.12, "rev-vdW-DF2": 6.76}, "clean_slab_in_r²SCAN+rVV10": {"band_edges_from_the_vacuum_on_a_2x2_mesh_through_Gamma_eV": [-7.33, -0.64]}, "other_runs": "Those of the lone adatom, the clean slab and the other references are in this pair's record of two atoms, and each smaller cluster's in its own.", "notes_on_the_results": {"doubts": ["With 1, 2, 3 and 6 Mo a reacted structure lies lower in r²SCAN+rVV10, so the intact ones that the energies use are only metastable."]}, "run_times": ["relaxations with a learned potential, and not DFT, 4 runs (134 atoms): 2 to 38 s each on one shared H100.", "search for a cluster's structures on the learned potential PET-MAD-S v1.6.0 (134 atoms): 1,908 s on 8 vCPUs (AMD EPYC).", "search for a cluster's structures on the learned potential PET-OMat-S v1.0.0 (134 atoms): 1,704 s on 8 vCPUs (Intel Xeon).", "r²SCAN+rVV10 points of a first look at a cluster (first steps chosen on PET-MAD-S v1.6.0, corrected to them), in the DFT code, 4 runs (134 atoms): 611 to 1,210 s each on 8 vCPUs (AMD EPYC 9755, Intel Xeon).", "r²SCAN+rVV10 points of a first look at a cluster (first steps chosen on PET-OMat-S v1.0.0, corrected to them), in the DFT code, 9 runs (134 atoms): 337 to 1,199 s each on 8 vCPUs (AMD EPYC, AMD EPYC 9755, Intel Xeon).", "r²SCAN+rVV10 points of a first look at a cluster, in the DFT code, 4 runs (134 atoms): 339 to 893 s each on 8 vCPUs (AMD EPYC, Intel Xeon).", "r²SCAN+rVV10 points that relax a cluster (first steps chosen on PET-MAD-S v1.6.0, corrected to them), in the DFT code, 2 runs (134 atoms): 858 to 1,972 s each on 8 vCPUs (AMD EPYC).", "r²SCAN+rVV10 points that relax a cluster, in the DFT code, 3 runs (134 atoms): 145 to 262 s each on 8 vCPUs (AMD EPYC, AMD EPYC 9755, Intel Xeon).", "r²SCAN+rVV10 points that relax a cluster (first steps chosen on PET-OMat-S v1.0.0, corrected to them), in the DFT code, 5 runs (134 atoms): 1,306 to 4,830 s each on 8 vCPUs (AMD EPYC, AMD EPYC 9755, Intel Xeon).", "r²SCAN+rVV10 points that relax a cluster, with the search for lower states, in the DFT code, 2 runs (134 atoms): 627 to 661 s each on 16 vCPUs (Intel Xeon 6975P-C).", "r²SCAN+rVV10 points that relax a cluster, with the search for lower states (first steps chosen on PET-MAD-S v1.6.0, corrected to them), in the DFT code (134 atoms): 1,191 s on 16 vCPUs (Intel Xeon 6975P-C).", "PBEsol points that relax a cluster, with the search for lower states, in the DFT code (134 atoms): 276 s on 16 vCPUs (AMD EPYC).", "rev-vdW-DF2 points that relax a cluster, with the search for lower states, in the DFT code (134 atoms): 219 s on 16 vCPUs (AMD EPYC).", "HSE06+D3(BJ) single point of a cluster on its slab, with the search for lower states, in the DFT code (134 atoms): 143 s on one H100.", "r²SCAN+rVV10 single points of a cluster lifted off its slab, with the search for lower states, in the DFT code (6 atoms): 355 s on 8 vCPUs (Intel Xeon)."]}